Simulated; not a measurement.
{"reaction": "Cu(P(CH3)3)(acac) + HCl → Cu(P(CH3)3)Cl + Hacac", "what": "Protolysis in the gas: the Cl of HCl takes the place of acac on Cu, and that leaves with its H.", "abbreviations": {"Hacac": "acetylacetone (enol), C5H8O2", "acac": "acetylacetonate, C5H7O2"}, "about": "One reaction of two uncharged molecules in the gas. The first is a precursor for atomic layer or chemical vapour deposition, a fragment of one or the product of its earlier exchanges, and the other a co-reactant, etchant, by-product or radical that it may meet. Such reactions run where doses overlap, and are only analogues of those on a surface. The reaction was listed by rule, so the same pair may react faster in another way, and its molecules may never have been made. Each is taken as a monomer, though some, such as BH3 and many of Al's, dimerise. Formulas show which atoms are joined, and no multiple bonds.", "method": {"program": "PySCF 2.15.1, in Gaussian basis sets with density fitting. Elements beyond Kr have scalar-relativistic core potentials, and lighter ones no relativity.", "search": "The learned potential OrbMol-v2 searched each molecule's shapes, conformers and spins. It sought the path from random guesses with the bonds half made, and by drawing the free molecules together, and followed each saddle down on both sides. Isomers of one complex are taken to interconvert freely.", "structures": "The lowest few forms of each molecule and the lowest path's saddles were relaxed in ωB97X-D3(BJ), in def2-TZVP with def2-SVP on C and H. So were that path's intermediates, and the reactants' complex and the deepest one where the potential binds them by over 34 kJ/mol, in one whole spin. That functional also gave the harmonic vibrations (by finite differences), the dipoles, the Mayer bond orders and the Hirshfeld charges, whose free atoms are spherical, spin-restricted Hartree–Fock ones.", "energies": "Single points on those structures in def2-TZVPD, with no counterpoise correction. ωB97M-V is the main method, and each molecule has the spin that is lowest in it. Open shells are unrestricted, and so is a singlet saddle, pair's complex or molecule with a partly filled d shell, where ωB97X-D3(BJ) finds that lower. Those states were tested for stability only in that functional, from which the others start. The d⁰ molecules of Cr, Ru and Os were tested too, unless a doubt says otherwise, but are taken as open shells only where all four functionals prefer that by 8 kJ/mol or more, since exact exchange favours it. Other singlet molecules are restricted and untested. r²SCAN has no exact exchange, and usually puts barriers too low. Spin–orbit coupling is left out, but for the levels of free O, OH and halogen atoms, which are from separate first-order PBE0 runs in our DFT code.", "thermal_terms": "Ideal gases at 1 bar, of rigid rotors with unscaled harmonic vibrations, each in one conformer. The entropy of modes under about 100 cm⁻¹ is damped by Grimme's formula. All the methods share these terms.", "rates": "Transition-state theory from the free reactants over each saddle, with Eckart's tunnelling. That is in series with their meeting, as hard spheres 5 Å across, and with the products' parting, by detailed balance with such a meeting (or for a single product, with its falling apart at kT/h). They're forward rates, in the limit of high pressure, with any complex in a steady state. An error of 10 kJ/mol changes one eightfold at 300 °C. The shared entropies' error can be tenfold too, and isn't in the spread."}, "known_errors": ["Against measurements on small molecules, ωB97M-V missed three of our five marks. Its reaction enthalpies are off by 7 kJ/mol on average (8%) in 27 cases with no transition metal, which passed, and by 20 (24%) in 14 with one, which missed. Its 16 rates of abstraction are off threefold on average, which passed. Its 12 other rates are off twentyfold, and their changes between like cases by 106%, which missed. The worst are its only two of transition metals: Ti(NMe2)4 with NH3 is ten million times too slow, for no known reason, and Fe(CO)4 with H2, which changes spin, 20,000 times too fast. Its 20 activation energies are off by 7 kJ/mol (42%), which missed. In that order CCSD(T), which lacks that Ti case, is off by 6%, 16%, elevenfold, eightfold and 21%. Four more cases have no calculated rate. Nearly all the rates are of silanes and germanes, and none is of Mo, W, Ru, Rh or Ir, nor of an exchange between centres, a silylation, an addition to an oxo or a transfer of O.", "In 47 random cases with a rate, most of them small, a separate search from other random starts gave one over ten times higher in 1 (2%), by 300,000 times, and over ten times lower in 2.", "DFT refines only the potential's lowest saddle for a stage, unless that fails. "], "molecules": {"Cu(P(CH3)3)(acac)": {"spin": "singlet", "reacting_bonds": ["Cu–O 1.99 Å, order 0.41; summed over that group's 2 donor atoms, 0.83"], "charges_e": ["Cu +0.29"], "dipole_D": 3.92, "symmetry_number": 1}, "HCl": {"spin": "singlet", "reacting_bonds": ["H–Cl 1.28 Å, order 0.99"], "dipole_D": 1.26, "symmetry_number": 1}, "Cu(P(CH3)3)Cl": {"spin": "singlet", "reacting_bonds": ["Cu–Cl 2.11 Å, order 0.97"], "charges_e": ["Cu +0.21"], "dipole_D": 9.49, "symmetry_number": 3}, "Hacac": {"spin": "singlet", "reacting_bonds": ["H–O 1.01 Å, order 0.86"], "dipole_D": 3.23, "symmetry_number": 1}}, "reaction_enthalpy_at_298_K_kJ_mol": {"ωB97M-V": -47.9, "PW6B95-D3(BJ)": -49.4, "PBE0-D3(BJ)": -54.1, "r²SCAN-D4": -41.2, "range": "12.9 kJ/mol, 27% of their mean size", "signs": "agree"}, "of_which_zero_point_kJ_mol": 13.9, "reaction_entropy_at_298_K_J_mol_K": 17.2, "ωB97M-V_reaction_free_energy_at_1_bar_kJ_mol": {"100 °C": -54.9, "200 °C": -57.2, "300 °C": -59.3, "400 °C": -61.4}, "paths": [{"whole_spin": "singlet", "tries": 176, "path": "The lowest found. A lower one may exist.", "stages": [{"saddle_between": "the reactants' complex and the products' complex, by descents on the potential, whose saddle is like this one", "imaginary_mode_cm-1": "75i", "enthalpy_over_the_free_reactants_at_298_K_kJ_mol": {"ωB97M-V": -36.5, "PW6B95-D3(BJ)": -35.2, "PBE0-D3(BJ)": -39.3, "r²SCAN-D4": -30.0, "range": "9.3 kJ/mol, 26% of their mean size", "signs": "agree"}, "of_which_zero_point_kJ_mol": 11.7, "entropy_at_298_K_J_mol_K": -162.4, "parting": ["Cu–O 2.02 Å, order 0.37; summed over that group's 2 donor atoms, 0.53", "H–Cl 1.81 Å, order 0.34"], "forming": ["Cu–Cl 2.87 Å, order 0.16", "H–O 1.04 Å, order 0.70"], "charge_on_the_first_reactants_atoms_e": 0.34, "structure_Å": "Cu 0.00 0.00 0.00; C -4.01 1.67 0.30; H -3.95 1.95 -0.76; H -4.81 0.92 0.43; H -4.27 2.54 0.91; C -2.69 1.08 0.76; O -1.80 0.91 -0.09; C -2.61 0.70 2.15; H -3.54 0.73 2.73; C -1.49 0.22 2.78; C -1.51 -0.40 4.14; H -0.83 0.15 4.81; H -1.14 -1.43 4.05; H -2.53 -0.41 4.57; O -0.29 0.30 2.21; C 3.33 -0.41 -0.04; H 3.48 0.61 0.34; H 3.16 -1.08 0.81; H 4.22 -0.72 -0.61; P 1.84 -0.45 -1.09; C 2.32 0.57 -2.52; H 2.43 1.62 -2.20; H 1.52 0.54 -3.27; H 3.26 0.23 -2.97; C 1.86 -2.14 -1.77; H 1.66 -2.84 -0.94; H 1.07 -2.24 -2.52; H 2.84 -2.37 -2.23; Cl 0.73 -2.22 1.66; H 0.22 -0.61 2.29"}], "lowest_complexes_found": [{"what": "the products' complex", "enthalpy_over_the_free_reactants_at_298_K_kJ_mol": {"ωB97M-V": -87.0, "PW6B95-D3(BJ)": -87.3, "PBE0-D3(BJ)": -94.7, "r²SCAN-D4": -80.2, "range": "14.5 kJ/mol, 17% of their mean size", "signs": "agree"}, "entropy_at_298_K_J_mol_K": -143.8, "parting": ["Cu–O 3.76 Å, order 0.00", "H–Cl 5.37 Å, order 0.00"], "forming": ["Cu–Cl 2.14 Å, order 0.88", "H–O 1.01 Å, order 0.84"], "other_bonds_between_the_two": ["O–H 1.59 Å, order 0.18"], "charge_on_the_first_reactants_atoms_e": 0.33}, {"what": "the reactants' complex", "enthalpy_over_the_free_reactants_at_298_K_kJ_mol": {"ωB97M-V": -56.7, "PW6B95-D3(BJ)": -55.2, "PBE0-D3(BJ)": -67.1, "r²SCAN-D4": -62.3, "range": "11.9 kJ/mol, 20% of their mean size", "signs": "agree"}, "entropy_at_298_K_J_mol_K": -152.4, "parting": ["Cu–O 1.96 Å, order 0.46; summed over that group's 2 donor atoms, 0.65", "H–Cl 1.55 Å, order 0.60"], "forming": ["Cu–Cl 3.96 Å, order 0.00", "H–O 1.20 Å, order 0.44"], "charge_on_the_first_reactants_atoms_e": 0.3}]}], "rates": {"°C": [100, 200, 300, 400], "log10_rate_constant_cm3_per_molecule_and_s": {"ωB97M-V": [-10.0, -10.8, -11.3, -11.7], "PW6B95-D3(BJ)": [-10.1, -10.9, -11.5, -11.8], "PBE0-D3(BJ)": [-9.7, -10.5, -11.1, -11.5], "r²SCAN-D4": [-10.7, -11.5, -11.9, -12.2], "range": [1.0, 1.0, 0.8, 0.7]}, "ωB97M-V_log10_chance_per_collision": [-0.6, -1.4, -2.0, -2.5], "ωB97M-V_limited_at_300_°C_by": "a saddle", "ωB97M-V_tunnelling_factor_at_the_highest_saddle": [1.0, 1.0, 1.0, 1.0]}, "doubts": ["Some of these results are doubtful; see the notes after them."], "notes_on_the_results": {"doubts": ["Its highest saddle lies below the free reactants in electronic energy, where transition-state theory overstates the rate. No barrier was sought on the way into the complex before it."]}, "run_times": ["search over shapes, conformers and spins, with the learned potential OrbMol-v2 (28 atoms): 76 s on 16 vCPUs (AMD EPYC).", "ωB97X-D3(BJ) relaxations and vibrations, and single points in four functionals, in PySCF (28 atoms): 3,054 s on 16 vCPUs (AMD EPYC).", "search over shapes, conformers and spins, with the learned potential OrbMol-v2, 3 runs (2 to 15 atoms): 10 to 67 s each on 4 vCPUs (AMD EPYC).", "ωB97X-D3(BJ) relaxations and vibrations, and single points in four functionals, in PySCF (2 atoms): 8 s on 4 vCPUs (AMD EPYC).", "ωB97X-D3(BJ) relaxations and vibrations, and single points in four functionals, in PySCF, 2 runs (15 atoms): 399 to 1,026 s each on 8 vCPUs (AMD EPYC, Intel Xeon).", "search for a reaction's path, with the learned potential OrbMol-v2, 2 runs (30 atoms): 1,549 to 1,739 s each on 16 vCPUs (AMD EPYC).", "ωB97X-D3(BJ) saddle search and vibrations, and single points in four functionals, in PySCF (30 atoms): 3,712 s on 16 vCPUs (Intel Xeon).", "ωB97X-D3(BJ) relaxation of a complex, its vibrations, and single points in four functionals, in PySCF, 2 runs (30 atoms): 3,684 to 5,029 s each on 16 vCPUs (AMD EPYC)."]}